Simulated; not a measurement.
{"material": "I4/mmm VNi₃(001) on P4/nmm WO₃(001)", "family": "metals on semiconductors and insulators", "design": {"substrate": "WO3", "film": "VNi3", "fit": 1}, "method": "One abrupt interface between two stoichiometric slabs in vacuum, at 0 K, with the film strained to the substrate. Indices are on the axes of each space group's standard setting. Each crystal was relaxed beforehand in r²SCAN+rVV10 in VASP. The learned potential PET-MAD ranked its faces and endings, and with D3 chose the arrangement, and but for magnetic metals and some other magnets set the film's thinning and inner displacements and each slab's far face, which DFT holds as they are. r²SCAN+rVV10 in our DFT code (PAW, 480 eV, dipole correction) relaxed up to 6 Å on each side of the interface, and the same atoms of each slab alone, for up to three pairs of endings. The values are those of the pair with the highest work of separation less the cost of its two cuts, which is the potential's less what the bare slabs gain in DFT. Band edges are those of the unstrained bulk crystals in HSE06, plus any spin–orbit shift from r²SCAN in VASP, lined up by the atoms' potentials in each slab's middle, and followed to the interface along any field there.", "check_against_measurements": {"summary": "The barriers were compared with published measurements on 249 pairs, whatever face was measured and with a pair's two barriers related by its measured gap, and were 0.45 eV off for electrons and 0.53 for holes (root mean square), with the largest misses on wide gaps. Their differences between two substrates under one metal beat predicting none, though for electrons only narrowly without the gaps of over 5 eV, but those between two metals on one substrate didn't: they were 0.44 eV off against 0.38, though 70% of those measured at 0.2 eV or more had the right sign. The works were compared with those of 62 pairs, mostly from liquid drops on ceramics or glass and then raised by 28% (the median by which the solid metals' calculated surface energies exceed their liquids' measured surface tensions), and were 0.76 J/m² too high on average, most of all on nitrides, SiC and diamond, and their differences were worse than predicting none (1.04 against 0.54 J/m²). The dipole is unchecked. Where two metals' barriers were calculated to differ by 0.65 eV or more, the measured difference was typically a third of that, so a ranking of metals is the calculation's, and may not hold in real contacts. The 25 electron barriers that were calculated at 0.6 eV or less, with 1.5 eV or more for holes, were 0.5 eV too low on average. About a fifth of the library was added after this comparison: most of its magnets, ordered alloys and semimetals, every crystal of over 24 atoms, and those with Pr, Nd or a noble gas. Eleven electron barriers with those metals, seven of them Cr's, were then 0.77 eV off, or 0.43 without Cr on BN, which was 2.2 eV too low. Three more were stopped unfinished.", "properties": {"electron barrier": {"bar": "missed, with an error in a change of substrate of 0.63 eV, against a bar of 0.40 and 1.31 for predicting no change", "least_change_taken_as_resolved": "0.65 eV"}, "hole barrier": {"bar": "missed, with an error in a change of substrate of 0.80 eV, against a bar of 0.40 and 1.71 for predicting no change", "least_change_taken_as_resolved": "0.8 eV"}}, "failed": {"a barrier's change between two metals on one substrate": "an error of 0.44 eV, against a bar of 0.40 and 0.38 for predicting no change", "work of separation": "an error in a change of 1.04 J/m², against a bar of 0.45 and 0.54 for predicting no change"}}, "known_limit": "Against measurements of liquid metals on crystals with a gap, this method's works of separation did worse than predicting no change. They are those of ideal, clean faces, and can be many times the measured ones, above all on diamond, SiC and nitrides.", "warnings": ["Nothing tests how far the two crystals would react in time, or whether this interface could be grown. Other faces, endings or oxygen contents can give very different values."], "caution": "Some of these results are doubtful; see the notes after them.", "substrate": {"formula": "WO3", "space_group": "P4/nmm", "lattice_lengths_A": [5.302, 5.302, 3.92], "face": "(001)", "cells_in_the_ending": 1, "outer_planes_before_relaxing": "O, WO₄ at 2.0 Å, W at 2.3 Å (the cut goes through a plane of O₂, and leaves it partly filled, with O)", "on_the_relaxed_bare_face": "each element's outermost atom lies at a depth of 0.0 Å for O and 1.7 Å for W", "hse06_gap_eV": 1.66, "r2scan_rvv10_gap_without_spin_orbit_coupling_eV": 0.94, "spin_orbit_coupling_included": true, "bare_ionisation_energy_eV": 8.52, "bare_electron_affinity_eV": 6.85}, "film": {"formula": "VNi3", "space_group": "I4/mmm", "lattice_lengths_A": [3.484, 3.484, 7.109], "face": "(001)", "cells_in_the_ending": 1, "outer_planes_before_relaxing": "VNi, Ni₂ at 1.8 Å", "on_the_relaxed_bare_face": "each element's outermost atom lies at a depth of 0.0 Å for V and 0.1 Å for Ni", "note": "The lattice lengths are the unstrained crystal's, and the bare levels the strained film's.", "bare_work_function_eV": 4.74}, "fit": "5 cells of VNi₃(001) on 2 of WO₃(001), with [2-10] along [110], in 56.2 Å² and 176 atoms; the film is strained by −3.7% and −3.7% in the plane and +3.5% along its normal", "values": {"electron_barrier_eV": -0.48, "hole_barrier_eV": 2.15, "work_of_separation_J_per_m2": 1.85, "shortest_distance_across_A": 1.92, "interface_dipole_eV": -1.62}, "standard_errors": {"electron_barrier_eV": 0.48, "hole_barrier_eV": 0.48, "interface_dipole_eV": 0.48}, "definitions": {"electron_barrier_eV": "The substrate's conduction edge less the Fermi level.", "hole_barrier_eV": "The Fermi level less the substrate's valence edge.", "work_of_separation_J_per_m2": "The energy to part the interface into two relaxed slabs, with the film still strained.", "shortest_distance_across_A": "The shortest distance between an atom of the substrate and one of the film.", "interface_dipole_eV": "How far joining raises the film's levels against the substrate's, from where a common vacuum level puts them.", "standard_errors": "Rough allowances for tied endings, a field in a slab, charge in r²SCAN's bands or a semimetal's gap on the k-mesh. They aren't statistical, and leave out the method's own error."}, "search": ["the learned potential PET-MAD, with D3's dispersion, relaxed 32 placings of 2 pairs of endings, and has a work of separation of 1.88 J/m² for this one", "WO₃ ends, before relaxing and in one cell of its face, in O, WO₄ at 2.0 Å, W at 2.3 Å (the cut goes through a plane of O₂, and leaves it partly filled, with O)", "VNi₃ ends, before relaxing and in one cell of its face, in VNi, Ni₂ at 1.8 Å"], "other_endings": ["in the same DFT with VNi₃ ending in Ni₂, VNi at 1.8 Å, which ranks 0.63 J/m² behind: electron barrier −0.55 eV, hole barrier 2.21 eV, dipole −1.63 eV and work of separation 1.22 J/m², with a bare work function of 4.67 eV for VNi₃ and Ni–O nearest across (its joined cell's furthest atom, of O, moved 0.23 Å; less sure, for charge in r²SCAN's own bands and a negative barrier)"], "bonding": "shortest distance across 1.92 Å (Ni–O, the film's atom first); contacts within 1.17 times their covalent radii and 0.7 Å of both atoms' shortest: Ni–O 7.1 per nm² at 1.92–2.00 Å, V–O 14.2 per nm² at 1.93–2.04 Å, V–W 3.6 per nm² at 2.65 Å", "structure": {"cell_A": [[5.302, 5.302, 0.0], [-5.302, 5.302, 0.0], [0.0, 0.0, 50.4]], "symbols": "O W O O O O W O O W O O O O W O O W O O O O W O O W O O O O W O O W O O O O W O O W O O O O W O O W O O O O W O O W O O O O W O O W O O O O W O O W O O O O W O O W O O O O W O O W O O O O W O Ni Ni V Ni Ni Ni V Ni Ni Ni V Ni Ni Ni V Ni Ni Ni V Ni Ni Ni V Ni Ni Ni V Ni Ni Ni V Ni Ni Ni V Ni Ni Ni V Ni Ni Ni V Ni Ni Ni V Ni Ni Ni V Ni Ni Ni V Ni Ni Ni V Ni Ni Ni V Ni Ni Ni V Ni Ni Ni V Ni Ni Ni V Ni Ni Ni V Ni", "substrate_atoms": 96, "positions_from_the_learned_potential_A": [[-0.0, 2.65, 6.59], [0.01, 2.65, 8.27], [-1.35, 6.6, 8.55], [-3.95, 6.6, 8.55], [1.35, 4.01, 8.54], [3.94, 4.0, 8.54], [-2.65, 5.3, 8.96], [-0.0, 2.66, 10.59], [-2.65, 5.3, 10.68], [0.0, 2.65, 12.35], [-1.33, 6.63, 12.6], [1.33, 1.33, 12.6], [1.33, 3.98, 12.6], [3.98, 3.98, 12.6], [-2.65, 5.3, 12.86], [0.0, 2.65, 14.52], [-2.65, 5.3, 14.61], [0.0, 2.65, 16.27], [-1.33, 6.63, 16.53], [1.33, 1.33, 16.53], [1.33, 3.98, 16.53], [3.98, 3.98, 16.53], [-2.65, 5.3, 16.78], [0.0, 2.65, 18.44], [-2.65, 5.3, 18.53], [0.0, 2.65, 20.19], [-1.33, 6.63, 20.45], [1.33, 1.33, 20.45], [1.33, 3.98, 20.45], [3.98, 3.98, 20.45], [-2.65, 5.3, 20.7], [0.0, 2.65, 22.36], [-2.65, 5.3, 22.46], [0.0, 2.65, 24.11], [-1.33, 6.63, 24.37], [1.33, 1.33, 24.37], [1.33, 3.98, 24.37], [3.98, 3.98, 24.37], [-2.62, 5.31, 24.45], [-0.02, 3.18, 26.44], [-2.42, 5.4, 26.37], [-0.1, 2.7, 28.1], [-1.33, 6.76, 28.98], [1.25, 1.4, 28.03], [1.35, 3.84, 28.97], [-1.24, 9.19, 27.97], [-2.73, 5.38, 28.18], [-3.58, 5.15, 29.99], [-0.0, 7.95, 6.59], [0.01, 7.96, 8.27], [3.95, 6.6, 8.55], [1.35, 6.6, 8.55], [-3.96, 4.01, 8.54], [-1.36, 4.0, 8.54], [2.66, 5.3, 8.96], [-0.0, 7.96, 10.59], [2.65, 5.3, 10.68], [0.0, 7.95, 12.35], [-1.33, 1.33, 12.6], [1.33, 6.63, 12.6], [1.33, 9.28, 12.6], [-1.33, 3.98, 12.6], [2.65, 5.3, 12.86], [0.0, 7.95, 14.52], [2.65, 5.3, 14.61], [0.0, 7.95, 16.27], [-1.33, 1.33, 16.53], [1.33, 6.63, 16.53], [1.33, 9.28, 16.53], [-1.33, 3.98, 16.53], [2.65, 5.3, 16.78], [0.0, 7.95, 18.44], [2.65, 5.3, 18.53], [0.0, 7.95, 20.19], [-1.33, 1.33, 20.45], [1.33, 6.63, 20.45], [1.33, 9.28, 20.45], [-1.33, 3.98, 20.45], [2.65, 5.3, 20.7], [0.0, 7.95, 22.36], [2.65, 5.3, 22.46], [0.0, 7.95, 24.11], [-1.33, 1.33, 24.37], [1.33, 6.63, 24.37], [1.33, 9.28, 24.37], [-1.33, 3.98, 24.37], [2.62, 5.3, 24.45], [0.02, 7.39, 26.37], [2.44, 5.23, 26.36], [0.11, 7.9, 28.01], [3.92, 6.68, 27.91], [1.45, 6.58, 28.83], [1.39, 9.22, 27.86], [-1.45, 4.01, 28.85], [2.74, 5.24, 28.17], [3.57, 5.38, 29.99], [0.53, 6.85, 43.81], [-1.59, 5.79, 43.81], [0.0, 5.26, 42.08], [-1.06, 7.38, 42.07], [-1.59, 5.79, 40.23], [0.53, 6.85, 40.23], [-1.06, 7.38, 38.41], [0.0, 5.26, 38.41], [0.53, 6.85, 36.57], [-1.59, 5.79, 36.57], [0.0, 5.26, 34.75], [-1.06, 7.38, 34.74], [-1.61, 5.78, 32.92], [0.54, 6.85, 32.95], [-1.11, 7.23, 30.93], [0.01, 5.27, 31.27], [3.72, 5.79, 43.81], [1.59, 4.73, 43.81], [3.18, 4.2, 42.08], [2.12, 6.32, 42.07], [1.59, 4.73, 40.23], [3.71, 5.79, 40.23], [2.12, 6.32, 38.41], [3.18, 4.2, 38.41], [3.71, 5.79, 36.57], [1.59, 4.73, 36.57], [3.18, 4.21, 34.76], [2.13, 6.34, 34.73], [1.61, 4.74, 32.92], [3.72, 5.82, 32.93], [2.09, 6.4, 30.88], [3.22, 4.07, 31.24], [-0.53, 3.67, 43.81], [2.66, 7.91, 43.81], [-1.06, 2.08, 42.08], [-2.12, 4.2, 42.07], [2.65, 7.91, 40.23], [-0.53, 3.67, 40.23], [-2.12, 4.2, 38.41], [-1.06, 2.08, 38.41], [-0.53, 3.67, 36.57], [2.65, 7.91, 36.57], [-1.07, 2.09, 34.75], [-2.12, 4.19, 34.73], [2.67, 7.91, 32.81], [-0.52, 3.67, 32.93], [-2.07, 4.13, 30.86], [-0.86, 2.15, 31.1], [-2.65, 7.91, 43.81], [0.53, 1.55, 43.81], [-3.18, 6.32, 42.08], [1.06, 3.14, 42.07], [0.53, 1.55, 40.23], [-2.65, 7.91, 40.23], [1.06, 3.14, 38.41], [-3.18, 6.32, 38.41], [-2.65, 7.91, 36.57], [0.53, 1.55, 36.57], [-3.18, 6.31, 34.76], [1.06, 3.15, 34.74], [0.52, 1.55, 32.96], [-2.65, 7.91, 32.96], [1.1, 3.31, 30.85], [-3.23, 6.47, 31.23], [-3.71, 4.73, 43.81], [-0.53, 8.97, 43.81], [1.06, 8.44, 42.08], [0.0, 10.57, 42.07], [-0.53, 8.97, 40.23], [-3.71, 4.73, 40.23], [0.0, 10.56, 38.41], [1.06, 8.44, 38.41], [-3.71, 4.73, 36.57], [-0.53, 8.97, 36.57], [1.07, 8.44, 34.75], [0.0, 10.57, 34.74], [-0.53, 8.98, 32.97], [-3.71, 4.71, 32.94], [0.0, 10.56, 30.98], [0.92, 8.4, 31.18]], "relaxed_positions_A": [[-0.0, 2.65, 6.59], [0.01, 2.65, 8.27], [-1.35, 6.6, 8.55], [-3.95, 6.6, 8.55], [1.35, 4.01, 8.54], [3.94, 4.0, 8.54], [-2.65, 5.3, 8.96], [-0.0, 2.66, 10.59], [-2.65, 5.3, 10.68], [0.0, 2.65, 12.35], [-1.33, 6.63, 12.6], [1.33, 1.33, 12.6], [1.33, 3.98, 12.6], [3.98, 3.98, 12.6], [-2.65, 5.3, 12.86], [0.0, 2.65, 14.52], [-2.65, 5.3, 14.61], [0.0, 2.65, 16.27], [-1.33, 6.63, 16.53], [1.33, 1.33, 16.53], [1.33, 3.98, 16.53], [3.98, 3.98, 16.53], [-2.65, 5.3, 16.78], [0.0, 2.65, 18.44], [-2.65, 5.3, 18.53], [0.0, 2.65, 20.19], [-1.33, 6.63, 20.45], [1.33, 1.33, 20.45], [1.33, 3.98, 20.45], [3.98, 3.98, 20.45], [-2.65, 5.3, 20.7], [0.0, 2.65, 22.36], [-2.65, 5.3, 22.46], [0.0, 2.65, 24.11], [-1.33, 6.63, 24.37], [1.33, 1.33, 24.37], [1.33, 3.98, 24.37], [3.98, 3.98, 24.37], [-2.61, 5.31, 24.61], [0.02, 3.06, 26.25], [-2.42, 5.44, 26.41], [-0.16, 2.69, 27.94], [-1.3, 6.81, 28.75], [1.12, 1.33, 28.05], [1.29, 3.78, 28.75], [-1.13, 9.26, 28.05], [-2.81, 5.39, 28.37], [-3.82, 4.87, 30.02], [-0.0, 7.95, 6.59], [0.01, 7.96, 8.27], [3.95, 6.6, 8.55], [1.35, 6.6, 8.55], [-3.96, 4.01, 8.54], [-1.36, 4.0, 8.54], [2.66, 5.3, 8.96], [-0.0, 7.96, 10.59], [2.65, 5.3, 10.68], [0.0, 7.95, 12.35], [-1.33, 1.33, 12.6], [1.33, 6.63, 12.6], [1.33, 9.28, 12.6], [-1.33, 3.98, 12.6], [2.65, 5.3, 12.86], [0.0, 7.95, 14.52], [2.65, 5.3, 14.61], [0.0, 7.95, 16.27], [-1.33, 1.33, 16.53], [1.33, 6.63, 16.53], [1.33, 9.28, 16.53], [-1.33, 3.98, 16.53], [2.65, 5.3, 16.78], [0.0, 7.95, 18.44], [2.65, 5.3, 18.53], [0.0, 7.95, 20.19], [-1.33, 1.33, 20.45], [1.33, 6.63, 20.45], [1.33, 9.28, 20.45], [-1.33, 3.98, 20.45], [2.65, 5.3, 20.7], [0.0, 7.95, 22.36], [2.65, 5.3, 22.46], [0.0, 7.95, 24.11], [-1.33, 1.33, 24.37], [1.33, 6.63, 24.37], [1.33, 9.28, 24.37], [-1.33, 3.98, 24.37], [2.61, 5.29, 24.61], [-0.02, 7.53, 26.25], [2.42, 5.16, 26.41], [0.15, 7.9, 27.94], [3.82, 6.72, 27.81], [1.36, 6.56, 28.68], [1.48, 9.17, 27.81], [-1.36, 4.03, 28.68], [2.8, 5.2, 28.37], [3.81, 5.72, 30.02], [0.53, 6.88, 43.67], [-1.59, 5.82, 43.67], [-0.0, 5.29, 41.93], [-1.07, 7.41, 41.93], [-1.59, 5.82, 40.08], [0.53, 6.88, 40.08], [-1.06, 7.41, 38.26], [-0.0, 5.29, 38.26], [0.53, 6.88, 36.43], [-1.59, 5.82, 36.43], [-0.0, 5.29, 34.56], [-1.06, 7.4, 34.56], [-1.61, 5.82, 32.75], [0.54, 6.91, 32.72], [-1.13, 7.23, 30.63], [-0.0, 5.29, 31.12], [3.71, 5.82, 43.67], [1.59, 4.76, 43.67], [3.18, 4.23, 41.93], [2.12, 6.35, 41.93], [1.59, 4.76, 40.08], [3.71, 5.82, 40.08], [2.12, 6.35, 38.26], [3.18, 4.23, 38.26], [3.71, 5.82, 36.43], [1.59, 4.76, 36.43], [3.18, 4.22, 34.6], [2.09, 6.37, 34.56], [1.6, 4.76, 32.75], [3.67, 5.85, 32.82], [1.97, 6.38, 30.59], [3.24, 4.14, 30.95], [-0.53, 3.7, 43.67], [2.65, 7.94, 43.67], [-1.06, 2.11, 41.93], [-2.13, 4.23, 41.93], [2.65, 7.94, 40.08], [-0.53, 3.7, 40.08], [-2.13, 4.23, 38.26], [-1.06, 2.11, 38.26], [-0.53, 3.7, 36.43], [2.65, 7.94, 36.43], [-1.08, 2.11, 34.6], [-2.1, 4.21, 34.56], [2.65, 7.94, 32.63], [-0.55, 3.67, 32.72], [-1.97, 4.21, 30.59], [-0.93, 2.15, 30.85], [-2.65, 7.94, 43.67], [0.53, 1.58, 43.67], [-3.19, 6.35, 41.93], [1.06, 3.17, 41.93], [0.53, 1.58, 40.08], [-2.66, 7.94, 40.08], [1.06, 3.17, 38.26], [-3.19, 6.35, 38.26], [-2.66, 7.94, 36.43], [0.53, 1.58, 36.43], [-3.18, 6.36, 34.6], [1.05, 3.18, 34.56], [0.53, 1.6, 32.77], [-2.66, 7.94, 32.73], [1.13, 3.35, 30.63], [-3.24, 6.44, 30.95], [-3.71, 4.76, 43.67], [-0.53, 9.0, 43.67], [1.06, 8.47, 41.93], [-0.0, 10.59, 41.93], [-0.53, 9.0, 40.08], [-3.72, 4.76, 40.08], [-0.0, 10.59, 38.26], [1.06, 8.47, 38.26], [-3.72, 4.76, 36.43], [-0.53, 9.0, 36.43], [1.07, 8.47, 34.6], [-0.0, 10.59, 34.55], [-0.54, 8.98, 32.77], [-3.68, 4.74, 32.82], [-0.0, 10.59, 31.17], [0.92, 8.44, 30.85]], "largest_force_eV_per_A": 0.046}, "notes_on_the_results": {"warnings": ["Alone, the slab of WO₃ carries a field, by which its bare levels were moved 0.12 eV.", "WO₃'s bare levels, and so the dipole, are those of its partly filled plane, and may be far from a real surface's. So may the line-up, where the crystals hardly bond.", "The Fermi level has reached r²SCAN's own conduction band, whose carriers hold it back, so the barriers are less sure. The edges are read just behind the relaxed atoms.", "A negative barrier's size isn't reliable, since the edges were corrected after the charge had settled, and the k-mesh misses the band's extremum. It means that there is little or no barrier, and that the other is about the gap.", "The joined cell has rearranged, moving an atom of O in WO₃ by 1.3 Å, and another search could end elsewhere."]}, "run_times": ["structure search with the learned potential PET-MAD and D3 (176 atoms): 434 s on 16 vCPUs (Intel Xeon).", "r²SCAN+rVV10 potentials and edges of a bulk crystal in our DFT code (8 atoms): 8 s on 16 vCPUs (Intel Xeon).", "HSE06 band edges of a bulk crystal in our DFT code (8 atoms): 5 s on 16 vCPUs (AMD EPYC).", "r²SCAN+rVV10 relaxation of a slab in our DFT code, 5 runs (80 to 176 atoms): 78 to 1,872 s each on 16 vCPUs (AMD EPYC, Intel Xeon).", "r²SCAN+rVV10 single point of a slab in our DFT code, 5 runs (80 to 176 atoms): 68 to 644 s each on 16 vCPUs (AMD EPYC, Intel Xeon)."]}